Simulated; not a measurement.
{"series": "Local modes of C_Si–Ge_Si in α-quartz SiO₂, by charge", "what_changes": "the charge", "about": "These values are gathered from the members' own records, and the series may have further members that aren't given here. A pair of members is compared in the methods that have both. The methods disagree on it if two put it in opposite orders, each by more than any stated margin, and it's otherwise too close to tell if one is within that margin. Signs are counted likewise. A percentage is null where the mean size is within the margin. Agreement between methods doesn't show that they're right.", "quantities": [{"quantity": "the harmonic wavenumber of the highest local vibrational mode of the defect's light atoms and their neighbours, in cm⁻¹", "methods_and_checks": ["Plane-wave PAW DFT in VASP, by finite displacements, in cells of 64 to 224 sites. Each method relaxes the defect itself, on one fixed lattice. A mode counts as local only outside the host's phonon bands, so a defect with none may still vibrate faster than one whose mode lies in a gap between them. Another method's value is for the mode that is highest in r²SCAN, though it may not be that method's own highest. It's r²SCAN's value times their ratio, which may be from a smaller cell or fewer k-points. A small v is a vacancy. For modes of heavier atoms, r²SCAN passed a check against 45 measured lines in semiconductors, with none in an oxide. It found no mode for one. Its harmonic values of the rest were 2.0% off on average and 9% at worst, and its changes between defects in one host were 8% off, with the right sign in 269 of the 270 that were over 3%. HSE06 was about 2% off, and PBEsol and RPBE 3 to 4% too low."], "members": [{"member": "0", "note": "In r²SCAN it lies in the gap between the host's phonon bands, from 861 to 1062 cm⁻¹. The light atom with the largest share is C (40%), which is nearest to O at 1.38 Å and O at 1.39 Å.", "r²SCAN": 1029.0, "HSE06": 1060.0, "PBEsol": 1012.0, "RPBE": 983.0}, {"member": "+1", "note": "In r²SCAN it lies 24% above the host's phonon bands. The light atom with the largest share is C (67%), which is nearest to O at 1.28 Å and O at 1.28 Å.", "r²SCAN": 1522.0, "HSE06": 1567.0, "PBEsol": 1505.0, "RPBE": 1466.0}], "agreement": {"margin": 10.0, "all methods": {"on_each_member's_sign": {"agree": 2, "disagree": 0}, "on_each_pair's_order": {"agree": 1, "disagree": 0}}, "HSE06 against r²SCAN": {"on_each_member's_sign": {"agree": 2, "disagree": 0}, "on_each_pair's_order": {"agree": 1, "disagree": 0}, "mean_difference": 38.0, "mean_absolute_difference_as_percent_of_the_mean_size": 3.0, "mean_absolute_difference_in_changes_between_members_as_percent_of_their_mean_size": 2.8}, "PBEsol against r²SCAN": {"on_each_member's_sign": {"agree": 2, "disagree": 0}, "on_each_pair's_order": {"agree": 1, "disagree": 0}, "mean_difference": -17.0, "mean_absolute_difference_as_percent_of_the_mean_size": 1.3, "mean_absolute_difference_in_changes_between_members_as_percent_of_their_mean_size": 0.0}, "RPBE against r²SCAN": {"on_each_member's_sign": {"agree": 2, "disagree": 0}, "on_each_pair's_order": {"agree": 1, "disagree": 0}, "mean_difference": -51.0, "mean_absolute_difference_as_percent_of_the_mean_size": 4.0, "mean_absolute_difference_in_changes_between_members_as_percent_of_their_mean_size": 2.0}}}]}